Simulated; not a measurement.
{"series": "Thermal ALD from Ru(cymene)(chd) and NH3", "what_changes": "the film or its face", "about": "These values are gathered from the members' own records, and the series may have further members that aren't given here. A pair of members is compared in the methods that have both. The methods disagree on it if two put it in opposite orders, each by more than any stated margin, and it's otherwise too close to tell if one is within that margin. Signs are counted likewise. A percentage is null where the mean size is within the margin. Agreement between methods doesn't show that they're right.", "quantities": [{"quantity": "the lowest temperature at which the film grows, limited or not, in K", "methods_and_checks": ["Our own mean-field simulations of thermal ALD on one face of the film, every 25 °C from 50 to 650 °C, with rate constants from plane-wave DFT: rev-vdW-DF2's structures and vibrations, and each functional's single points. Doses are 10 Pa of the precursor for 2 s and 100 Pa of each co-reactant for 10 s. optB88-vdW is close kin to rev-vdW-DF2, and RPBE has no dispersion, which can give a molecule a false barrier to landing. The model has only the film's own surface and buries free carbon only where a quantity says so, so it can miss the decomposition that ends a real window. It assumes that by-products never return, so that an uphill cycle can run, that a dose of Si or B limits itself, and that just one layer of a compound film can react in a cycle, and mixes freely. It also assumes that H and a co-reactant's own species don't crowd the precursor's, though in DFT's layers they do. Many windows rest on that, so a note gives rev-vdW-DF2's value with shared crowding where it differs. Each cycle has its own list of steps, whose choice can change a carbon-bearing precursor's growth hundreds of times, and decide whether there is any. A full layer can jam, since a step's products need their whole size in it, which can give a false lack of growth. Growth can be very sensitive to those sizes: making one residue 7% smaller cut one cycle's a hundredfold, and giving fragments that differ only in H their own sizes, in place of one, moved some onsets by over 200 K, in several functionals alike. Growth counts as the film's where it's near its composition, the precursor doesn't go on depositing with its residues, and no one foreign solid stays favoured, with over one atom a nm² of its foreign elements on the face, through all the doses (in unlimited growth, the precursor's) of the last cycle, or of most of the last ones where they swing. One usually is after some dose, so a real film may be impure. Growth doesn't count as self-limited where a longer dose of the precursor, or of a co-reactant with Al or Zn, was found to raise the deposit steeply, to several layers. All four functionals put every checked deposition from a halide, a carbonyl or RuO4 too far uphill, by about half of its enthalpy's mean size, so a lack of growth, or etching, may be false even where they agree. This model missed our pass mark against published processes (70% of each outcome right, and temperatures within 50 K, better than guessing their median and 75% in order). So did an earlier version, whose cases guided its changes. It ran at its own doses, on flat faces, and is fitted to no case, but wasn't built blind to any. Growth counted, self-limited or not, at any temperature that the paper tried, unless one foreign solid stayed favoured. The figures are rev-vdW-DF2's. Its new cases are too few for a pass. Of 6 processes that grew the metal, it grew it in 3, but all of those are just old cases with one more dose. In 6 that grew an oxide or a nitride, it grew no metal, but nothing else either. For 7 precursors, its temperatures of decomposition were a mean 219 K from the published ones (42% of the absolute temperature; +162 K with its sign), or 120 K (23%; +40 K) if their carbon can become graphite, against 85 K for guessing their median. Many of the published ones are only upper bounds, and one is disputed. On the old cases, which are no test of the changes, it grew the metal in 19 of the 24 that did (RPBE in 4, and rev-vdW-DF2 in 2 if every adsorbate crowds every other), and wrongly in 3 of the 11 that didn't. It was off by 78 K (16%; +58 K) in 18 lowest reported temperatures of growth, against 47 K for guessing, and by 267 K (50%; +255 K) in 8 of decomposition, or 126 K (24%; +37 K) with graphite, against 86 K. Temperatures outside 50 to 650 °C count as those ends, and without graphite 9 of the 15 precursors didn't decompose below 650 °C. Most of the processes that grew the metal burn the ligands of Ru, Rh or Ir, and none confirms the model's growth from a chloride, or of a silicide or an aluminide. The model also missed our pass mark on published processes for Co, Cu, Ni, Pt, W and four nitrides, with no silicide or aluminide among them. They were listed beforehand, but the model was then changed after runs on closely related cycles, and a few weren't calculated. In rev-vdW-DF2 it grew the metal in 13 of 15 that did (7 if every adsorbate crowds every other, and 4 in RPBE), though two of those were only a Cu precursor's own decomposition. The count stayed at 13 until more of nitrogen's steps were added, which made it 14, but that came after these results had been seen, so the gain is no test. It grew the metal in just 2 of 12 more that had been set aside as poorer tests. It grew a conducting nitride in 2 of 10 that did, and only from 450 °C. Of 28 that gave an oxide, another nitride or nothing, it wrongly grew the conductor in 11 (4 with that crowding), and nothing in 14. With O₂ or O₃ as the only co-reactant, all 12 processes of Co, Cu, Ni and W really gave oxides, but it gave the metal in 7. It was off by a mean 122 K (23% of the absolute temperature; +89 K with its sign) in 11 lowest reported temperatures of growth, most of all on the nitrides, against 79 K for guessing their median. In 11 temperatures of decomposition, many only bounds and none on Cu or Ni, it was off by 264 K (51%; +264 K), or 135 K (26%; +84 K) with graphite, against 66 K. Those figures count as 650 °C the 2 that didn't grow below that, and the 7 that didn't decompose (1 with graphite)."], "members": [{"member": "Ru(0001)", "note": "None up to 923 K in RPBE. With shared crowding, 823 K. The cycles already deposit from 648 K in rev-vdW-DF2 (solid C), 698 K in r²SCAN+rVV10 (solid C) and 648 K in optB88-vdW (solid C), and only the favouring of that solid keeps this from counting. How much of it would form wasn't calculated. The precursor's carbon has no sink in the model's main runs, so any that stays shuts the face, and limits the growth by assumption. A lack of deposition by the precursor alone, or a window's upper end, is therefore no sign that it's stable. In the other limit, if its carbon can also become graphite with no barrier, which may be too easy, the precursor alone first goes on depositing at 250 °C in rev-vdW-DF2. Only bare C atoms and chains become graphite, so any other fragments can jam the face, and delay that by over 100 K. At 350 to 400 °C in rev-vdW-DF2; 400 °C in r²SCAN+rVV10; 350 °C in optB88-vdW the cycles don't settle, but swing, and their mean is given. Such swings need the model's uniform layer, and may not be real.", "rev-vdW-DF2": 698.0, "r²SCAN+rVV10": 748.0, "optB88-vdW": 698.0}, {"member": "Ru(10-11)", "note": "None up to 923 K in RPBE. The cycles already deposit from 623 K in rev-vdW-DF2 (solid C), 673 K in r²SCAN+rVV10 (solid C) and 623 K in optB88-vdW (solid C), and only the favouring of that solid keeps this from counting. How much of it would form wasn't calculated. At 400 °C rev-vdW-DF2 favours solid C after Ru(cymene)(chd), by 0.48 eV an atom. The model keeps such atoms on top, for another dose to remove, so a real film may be less pure, or that solid. The precursor's carbon has no sink in the model's main runs, so any that stays shuts the face, and limits the growth by assumption. A lack of deposition by the precursor alone, or a window's upper end, is therefore no sign that it's stable. In the other limit, if its carbon can also become graphite with no barrier, which may be too easy, the precursor alone first goes on depositing at 300 °C in rev-vdW-DF2. Only bare C atoms and chains become graphite, so any other fragments can jam the face, and delay that by over 100 K.", "rev-vdW-DF2": 673.0, "r²SCAN+rVV10": 698.0, "optB88-vdW": 673.0}, {"member": "Ru(10-15)", "note": "None up to 923 K in optB88-vdW. With shared crowding, none. The cycles already deposit from 423 K in rev-vdW-DF2 (solid C), 623 K in r²SCAN+rVV10 (solid C), 448 K in optB88-vdW (solid C) and 398 K in RPBE (solid C), and only the favouring of that solid keeps this from counting. How much of it would form wasn't calculated. In the model all sites are alike, and each fragment and top has the best place that was found, so on this face every site can act as the step's edge, and the terraces have no paths of their own. As the precursor lands, a ligand already lets go of much of its hold on the metal, so its binding includes that, and its first barriers aren't those of the whole molecule. Whether a search finds such a form is partly chance, and can make similar precursors' binding differ by over 2 eV. The precursor's carbon has no sink in the model's main runs, so any that stays shuts the face, and limits the growth by assumption. A lack of deposition by the precursor alone, or a window's upper end, is therefore no sign that it's stable. In the other limit, if its carbon can also become graphite with no barrier, which may be too easy, the precursor alone first goes on depositing at 225 °C in rev-vdW-DF2. Only bare C atoms and chains become graphite, so any other fragments can jam the face, and delay that by over 100 K. Growth counts as self-limited at 575 to 650 °C in rev-vdW-DF2, though it's unlimited at a lower temperature. Only thresholds tell the two apart, so it may still rise in step with the dose. At 325 °C in r²SCAN+rVV10, where no growth is given, Ru starts to deposit within 200 more cycles, though perhaps not as the pure film. A functional was run so long at one temperature at most, so growth may start late at others too.", "rev-vdW-DF2": 848.0, "r²SCAN+rVV10": 748.0, "RPBE": 523.0}], "agreement": {"margin": 25.0, "all methods but RPBE": {"on_each_member's_sign": {"agree": 3, "disagree": 0}, "on_each_pair's_order": {"agree": 1, "disagree": 0, "too_close_to_tell": 2}}, "all methods": {"on_each_member's_sign": {"agree": 3, "disagree": 0}, "on_each_pair's_order": {"agree": 1, "disagree": 0, "too_close_to_tell": 2}}, "r²SCAN+rVV10 against rev-vdW-DF2": {"on_each_member's_sign": {"agree": 3, "disagree": 0}, "on_each_pair's_order": {"agree": 1, "disagree": 0, "too_close_to_tell": 2}, "mean_difference": -8.33, "mean_absolute_difference_as_percent_of_the_mean_size": 7.9, "mean_absolute_difference_in_changes_between_members_as_percent_of_their_mean_size": 85.7}, "optB88-vdW against rev-vdW-DF2": {"on_each_member's_sign": {"agree": 2, "disagree": 0}, "on_each_pair's_order": {"agree": 0, "disagree": 0, "too_close_to_tell": 1}, "mean_difference": 0.0, "mean_absolute_difference_as_percent_of_the_mean_size": 0.0, "mean_absolute_difference_in_changes_between_members_as_percent_of_their_mean_size": null}}}, {"quantity": "the lowest temperature at which one dose of the precursor by itself leaves a C atom a nm² in broken ligands, in K", "methods_and_checks": ["Our own mean-field simulations of thermal ALD on one face of the film, every 25 °C from 50 to 650 °C, with rate constants from plane-wave DFT: rev-vdW-DF2's structures and vibrations, and each functional's single points. Doses are 10 Pa of the precursor for 2 s and 100 Pa of each co-reactant for 10 s. optB88-vdW is close kin to rev-vdW-DF2, and RPBE has no dispersion, which can give a molecule a false barrier to landing. The model has only the film's own surface and buries free carbon only where a quantity says so, so it can miss the decomposition that ends a real window. It assumes that by-products never return, so that an uphill cycle can run, that a dose of Si or B limits itself, and that just one layer of a compound film can react in a cycle, and mixes freely. It also assumes that H and a co-reactant's own species don't crowd the precursor's, though in DFT's layers they do. Many windows rest on that, so a note gives rev-vdW-DF2's value with shared crowding where it differs. Each cycle has its own list of steps, whose choice can change a carbon-bearing precursor's growth hundreds of times, and decide whether there is any. A full layer can jam, since a step's products need their whole size in it, which can give a false lack of growth. Growth can be very sensitive to those sizes: making one residue 7% smaller cut one cycle's a hundredfold, and giving fragments that differ only in H their own sizes, in place of one, moved some onsets by over 200 K, in several functionals alike. Growth counts as the film's where it's near its composition, the precursor doesn't go on depositing with its residues, and no one foreign solid stays favoured, with over one atom a nm² of its foreign elements on the face, through all the doses (in unlimited growth, the precursor's) of the last cycle, or of most of the last ones where they swing. One usually is after some dose, so a real film may be impure. Growth doesn't count as self-limited where a longer dose of the precursor, or of a co-reactant with Al or Zn, was found to raise the deposit steeply, to several layers. All four functionals put every checked deposition from a halide, a carbonyl or RuO4 too far uphill, by about half of its enthalpy's mean size, so a lack of growth, or etching, may be false even where they agree. This model missed our pass mark against published processes (70% of each outcome right, and temperatures within 50 K, better than guessing their median and 75% in order). So did an earlier version, whose cases guided its changes. It ran at its own doses, on flat faces, and is fitted to no case, but wasn't built blind to any. Growth counted, self-limited or not, at any temperature that the paper tried, unless one foreign solid stayed favoured. The figures are rev-vdW-DF2's. Its new cases are too few for a pass. Of 6 processes that grew the metal, it grew it in 3, but all of those are just old cases with one more dose. In 6 that grew an oxide or a nitride, it grew no metal, but nothing else either. For 7 precursors, its temperatures of decomposition were a mean 219 K from the published ones (42% of the absolute temperature; +162 K with its sign), or 120 K (23%; +40 K) if their carbon can become graphite, against 85 K for guessing their median. Many of the published ones are only upper bounds, and one is disputed. On the old cases, which are no test of the changes, it grew the metal in 19 of the 24 that did (RPBE in 4, and rev-vdW-DF2 in 2 if every adsorbate crowds every other), and wrongly in 3 of the 11 that didn't. It was off by 78 K (16%; +58 K) in 18 lowest reported temperatures of growth, against 47 K for guessing, and by 267 K (50%; +255 K) in 8 of decomposition, or 126 K (24%; +37 K) with graphite, against 86 K. Temperatures outside 50 to 650 °C count as those ends, and without graphite 9 of the 15 precursors didn't decompose below 650 °C. Most of the processes that grew the metal burn the ligands of Ru, Rh or Ir, and none confirms the model's growth from a chloride, or of a silicide or an aluminide. The model also missed our pass mark on published processes for Co, Cu, Ni, Pt, W and four nitrides, with no silicide or aluminide among them. They were listed beforehand, but the model was then changed after runs on closely related cycles, and a few weren't calculated. In rev-vdW-DF2 it grew the metal in 13 of 15 that did (7 if every adsorbate crowds every other, and 4 in RPBE), though two of those were only a Cu precursor's own decomposition. The count stayed at 13 until more of nitrogen's steps were added, which made it 14, but that came after these results had been seen, so the gain is no test. It grew the metal in just 2 of 12 more that had been set aside as poorer tests. It grew a conducting nitride in 2 of 10 that did, and only from 450 °C. Of 28 that gave an oxide, another nitride or nothing, it wrongly grew the conductor in 11 (4 with that crowding), and nothing in 14. With O₂ or O₃ as the only co-reactant, all 12 processes of Co, Cu, Ni and W really gave oxides, but it gave the metal in 7. It was off by a mean 122 K (23% of the absolute temperature; +89 K with its sign) in 11 lowest reported temperatures of growth, most of all on the nitrides, against 79 K for guessing their median. In 11 temperatures of decomposition, many only bounds and none on Cu or Ni, it was off by 264 K (51%; +264 K), or 135 K (26%; +84 K) with graphite, against 66 K. Those figures count as 650 °C the 2 that didn't grow below that, and the 7 that didn't decompose (1 with graphite)."], "members": [{"member": "Ru(0001)", "note": "None up to 923 K in RPBE. Perhaps lower in rev-vdW-DF2, r²SCAN+rVV10 and optB88-vdW. The precursor's carbon has no sink in the model's main runs, so any that stays shuts the face, and limits the growth by assumption. A lack of deposition by the precursor alone, or a window's upper end, is therefore no sign that it's stable. In the other limit, if its carbon can also become graphite with no barrier, which may be too easy, the precursor alone first goes on depositing at 250 °C in rev-vdW-DF2. Only bare C atoms and chains become graphite, so any other fragments can jam the face, and delay that by over 100 K.", "rev-vdW-DF2": 323.0, "r²SCAN+rVV10": 323.0, "optB88-vdW": 323.0}, {"member": "Ru(10-11)", "note": "None up to 923 K in RPBE. Perhaps lower in rev-vdW-DF2, r²SCAN+rVV10 and optB88-vdW. The precursor's carbon has no sink in the model's main runs, so any that stays shuts the face, and limits the growth by assumption. A lack of deposition by the precursor alone, or a window's upper end, is therefore no sign that it's stable. In the other limit, if its carbon can also become graphite with no barrier, which may be too easy, the precursor alone first goes on depositing at 300 °C in rev-vdW-DF2. Only bare C atoms and chains become graphite, so any other fragments can jam the face, and delay that by over 100 K.", "rev-vdW-DF2": 323.0, "r²SCAN+rVV10": 323.0, "optB88-vdW": 323.0}, {"member": "Ru(10-15)", "note": "Perhaps lower in rev-vdW-DF2, r²SCAN+rVV10, optB88-vdW and RPBE. In the model all sites are alike, and each fragment and top has the best place that was found, so on this face every site can act as the step's edge, and the terraces have no paths of their own. As the precursor lands, a ligand already lets go of much of its hold on the metal, so its binding includes that, and its first barriers aren't those of the whole molecule. Whether a search finds such a form is partly chance, and can make similar precursors' binding differ by over 2 eV. The precursor's carbon has no sink in the model's main runs, so any that stays shuts the face, and limits the growth by assumption. A lack of deposition by the precursor alone, or a window's upper end, is therefore no sign that it's stable. In the other limit, if its carbon can also become graphite with no barrier, which may be too easy, the precursor alone first goes on depositing at 225 °C in rev-vdW-DF2. Only bare C atoms and chains become graphite, so any other fragments can jam the face, and delay that by over 100 K.", "rev-vdW-DF2": 323.0, "r²SCAN+rVV10": 323.0, "optB88-vdW": 323.0, "RPBE": 323.0}], "agreement": {"margin": 25.0, "all methods but RPBE": {"on_each_member's_sign": {"agree": 3, "disagree": 0}, "on_each_pair's_order": {"agree": 0, "disagree": 0, "too_close_to_tell": 3}}, "all methods": {"on_each_member's_sign": {"agree": 3, "disagree": 0}, "on_each_pair's_order": {"agree": 0, "disagree": 0, "too_close_to_tell": 3}}, "r²SCAN+rVV10 against rev-vdW-DF2": {"on_each_member's_sign": {"agree": 3, "disagree": 0}, "on_each_pair's_order": {"agree": 0, "disagree": 0, "too_close_to_tell": 3}, "mean_difference": 0.0, "mean_absolute_difference_as_percent_of_the_mean_size": 0.0, "mean_absolute_difference_in_changes_between_members_as_percent_of_their_mean_size": null}, "optB88-vdW against rev-vdW-DF2": {"on_each_member's_sign": {"agree": 3, "disagree": 0}, "on_each_pair's_order": {"agree": 0, "disagree": 0, "too_close_to_tell": 3}, "mean_difference": 0.0, "mean_absolute_difference_as_percent_of_the_mean_size": 0.0, "mean_absolute_difference_in_changes_between_members_as_percent_of_their_mean_size": null}}}, {"quantity": "the lowest temperature at which the precursor by itself goes on depositing if its carbon can also become graphite with no barrier, in K", "methods_and_checks": ["Our own mean-field simulations of thermal ALD on one face of the film, every 25 °C from 50 to 650 °C, with rate constants from plane-wave DFT: rev-vdW-DF2's structures and vibrations, and each functional's single points. Doses are 10 Pa of the precursor for 2 s and 100 Pa of each co-reactant for 10 s. optB88-vdW is close kin to rev-vdW-DF2, and RPBE has no dispersion, which can give a molecule a false barrier to landing. The model has only the film's own surface and buries free carbon only where a quantity says so, so it can miss the decomposition that ends a real window. It assumes that by-products never return, so that an uphill cycle can run, that a dose of Si or B limits itself, and that just one layer of a compound film can react in a cycle, and mixes freely. It also assumes that H and a co-reactant's own species don't crowd the precursor's, though in DFT's layers they do. Many windows rest on that, so a note gives rev-vdW-DF2's value with shared crowding where it differs. Each cycle has its own list of steps, whose choice can change a carbon-bearing precursor's growth hundreds of times, and decide whether there is any. A full layer can jam, since a step's products need their whole size in it, which can give a false lack of growth. Growth can be very sensitive to those sizes: making one residue 7% smaller cut one cycle's a hundredfold, and giving fragments that differ only in H their own sizes, in place of one, moved some onsets by over 200 K, in several functionals alike. Growth counts as the film's where it's near its composition, the precursor doesn't go on depositing with its residues, and no one foreign solid stays favoured, with over one atom a nm² of its foreign elements on the face, through all the doses (in unlimited growth, the precursor's) of the last cycle, or of most of the last ones where they swing. One usually is after some dose, so a real film may be impure. Growth doesn't count as self-limited where a longer dose of the precursor, or of a co-reactant with Al or Zn, was found to raise the deposit steeply, to several layers. All four functionals put every checked deposition from a halide, a carbonyl or RuO4 too far uphill, by about half of its enthalpy's mean size, so a lack of growth, or etching, may be false even where they agree. This model missed our pass mark against published processes (70% of each outcome right, and temperatures within 50 K, better than guessing their median and 75% in order). So did an earlier version, whose cases guided its changes. It ran at its own doses, on flat faces, and is fitted to no case, but wasn't built blind to any. Growth counted, self-limited or not, at any temperature that the paper tried, unless one foreign solid stayed favoured. The figures are rev-vdW-DF2's. Its new cases are too few for a pass. Of 6 processes that grew the metal, it grew it in 3, but all of those are just old cases with one more dose. In 6 that grew an oxide or a nitride, it grew no metal, but nothing else either. For 7 precursors, its temperatures of decomposition were a mean 219 K from the published ones (42% of the absolute temperature; +162 K with its sign), or 120 K (23%; +40 K) if their carbon can become graphite, against 85 K for guessing their median. Many of the published ones are only upper bounds, and one is disputed. On the old cases, which are no test of the changes, it grew the metal in 19 of the 24 that did (RPBE in 4, and rev-vdW-DF2 in 2 if every adsorbate crowds every other), and wrongly in 3 of the 11 that didn't. It was off by 78 K (16%; +58 K) in 18 lowest reported temperatures of growth, against 47 K for guessing, and by 267 K (50%; +255 K) in 8 of decomposition, or 126 K (24%; +37 K) with graphite, against 86 K. Temperatures outside 50 to 650 °C count as those ends, and without graphite 9 of the 15 precursors didn't decompose below 650 °C. Most of the processes that grew the metal burn the ligands of Ru, Rh or Ir, and none confirms the model's growth from a chloride, or of a silicide or an aluminide. The model also missed our pass mark on published processes for Co, Cu, Ni, Pt, W and four nitrides, with no silicide or aluminide among them. They were listed beforehand, but the model was then changed after runs on closely related cycles, and a few weren't calculated. In rev-vdW-DF2 it grew the metal in 13 of 15 that did (7 if every adsorbate crowds every other, and 4 in RPBE), though two of those were only a Cu precursor's own decomposition. The count stayed at 13 until more of nitrogen's steps were added, which made it 14, but that came after these results had been seen, so the gain is no test. It grew the metal in just 2 of 12 more that had been set aside as poorer tests. It grew a conducting nitride in 2 of 10 that did, and only from 450 °C. Of 28 that gave an oxide, another nitride or nothing, it wrongly grew the conductor in 11 (4 with that crowding), and nothing in 14. With O₂ or O₃ as the only co-reactant, all 12 processes of Co, Cu, Ni and W really gave oxides, but it gave the metal in 7. It was off by a mean 122 K (23% of the absolute temperature; +89 K with its sign) in 11 lowest reported temperatures of growth, most of all on the nitrides, against 79 K for guessing their median. In 11 temperatures of decomposition, many only bounds and none on Cu or Ni, it was off by 264 K (51%; +264 K), or 135 K (26%; +84 K) with graphite, against 66 K. Those figures count as 650 °C the 2 that didn't grow below that, and the 7 that didn't decompose (1 with graphite)."], "members": [{"member": "Ru(0001)", "note": "No temperature can be given in RPBE. The precursor's carbon has no sink in the model's main runs, so any that stays shuts the face, and limits the growth by assumption. A lack of deposition by the precursor alone, or a window's upper end, is therefore no sign that it's stable. In the other limit, if its carbon can also become graphite with no barrier, which may be too easy, the precursor alone first goes on depositing at 250 °C in rev-vdW-DF2. Only bare C atoms and chains become graphite, so any other fragments can jam the face, and delay that by over 100 K.", "rev-vdW-DF2": 523.0, "r²SCAN+rVV10": 573.0, "optB88-vdW": 498.0}, {"member": "Ru(10-11)", "note": "No temperature can be given in RPBE. The precursor's carbon has no sink in the model's main runs, so any that stays shuts the face, and limits the growth by assumption. A lack of deposition by the precursor alone, or a window's upper end, is therefore no sign that it's stable. In the other limit, if its carbon can also become graphite with no barrier, which may be too easy, the precursor alone first goes on depositing at 300 °C in rev-vdW-DF2. Only bare C atoms and chains become graphite, so any other fragments can jam the face, and delay that by over 100 K.", "rev-vdW-DF2": 573.0, "r²SCAN+rVV10": 623.0, "optB88-vdW": 573.0}, {"member": "Ru(10-15)", "note": "With shared crowding, 423 K. In the model all sites are alike, and each fragment and top has the best place that was found, so on this face every site can act as the step's edge, and the terraces have no paths of their own. As the precursor lands, a ligand already lets go of much of its hold on the metal, so its binding includes that, and its first barriers aren't those of the whole molecule. Whether a search finds such a form is partly chance, and can make similar precursors' binding differ by over 2 eV. The precursor's carbon has no sink in the model's main runs, so any that stays shuts the face, and limits the growth by assumption. A lack of deposition by the precursor alone, or a window's upper end, is therefore no sign that it's stable. In the other limit, if its carbon can also become graphite with no barrier, which may be too easy, the precursor alone first goes on depositing at 225 °C in rev-vdW-DF2. Only bare C atoms and chains become graphite, so any other fragments can jam the face, and delay that by over 100 K.", "rev-vdW-DF2": 498.0, "r²SCAN+rVV10": 548.0, "optB88-vdW": 448.0, "RPBE": 398.0}], "agreement": {"margin": 25.0, "all methods but RPBE": {"on_each_member's_sign": {"agree": 3, "disagree": 0}, "on_each_pair's_order": {"agree": 2, "disagree": 0, "too_close_to_tell": 1}}, "all methods": {"on_each_member's_sign": {"agree": 3, "disagree": 0}, "on_each_pair's_order": {"agree": 2, "disagree": 0, "too_close_to_tell": 1}}, "r²SCAN+rVV10 against rev-vdW-DF2": {"on_each_member's_sign": {"agree": 3, "disagree": 0}, "on_each_pair's_order": {"agree": 2, "disagree": 0, "too_close_to_tell": 1}, "mean_difference": 50.0, "mean_absolute_difference_as_percent_of_the_mean_size": 9.4, "mean_absolute_difference_in_changes_between_members_as_percent_of_their_mean_size": 0.0}, "optB88-vdW against rev-vdW-DF2": {"on_each_member's_sign": {"agree": 3, "disagree": 0}, "on_each_pair's_order": {"agree": 2, "disagree": 0, "too_close_to_tell": 1}, "mean_difference": -25.0, "mean_absolute_difference_as_percent_of_the_mean_size": 4.7, "mean_absolute_difference_in_changes_between_members_as_percent_of_their_mean_size": 66.7}}}, {"quantity": "the width of the film's window of self-limited growth up to 400 °C, in K (25 for each temperature in it)", "methods_and_checks": ["Our own mean-field simulations of thermal ALD on one face of the film, every 25 °C from 50 to 650 °C, with rate constants from plane-wave DFT: rev-vdW-DF2's structures and vibrations, and each functional's single points. Doses are 10 Pa of the precursor for 2 s and 100 Pa of each co-reactant for 10 s. optB88-vdW is close kin to rev-vdW-DF2, and RPBE has no dispersion, which can give a molecule a false barrier to landing. The model has only the film's own surface and buries free carbon only where a quantity says so, so it can miss the decomposition that ends a real window. It assumes that by-products never return, so that an uphill cycle can run, that a dose of Si or B limits itself, and that just one layer of a compound film can react in a cycle, and mixes freely. It also assumes that H and a co-reactant's own species don't crowd the precursor's, though in DFT's layers they do. Many windows rest on that, so a note gives rev-vdW-DF2's value with shared crowding where it differs. Each cycle has its own list of steps, whose choice can change a carbon-bearing precursor's growth hundreds of times, and decide whether there is any. A full layer can jam, since a step's products need their whole size in it, which can give a false lack of growth. Growth can be very sensitive to those sizes: making one residue 7% smaller cut one cycle's a hundredfold, and giving fragments that differ only in H their own sizes, in place of one, moved some onsets by over 200 K, in several functionals alike. Growth counts as the film's where it's near its composition, the precursor doesn't go on depositing with its residues, and no one foreign solid stays favoured, with over one atom a nm² of its foreign elements on the face, through all the doses (in unlimited growth, the precursor's) of the last cycle, or of most of the last ones where they swing. One usually is after some dose, so a real film may be impure. Growth doesn't count as self-limited where a longer dose of the precursor, or of a co-reactant with Al or Zn, was found to raise the deposit steeply, to several layers. All four functionals put every checked deposition from a halide, a carbonyl or RuO4 too far uphill, by about half of its enthalpy's mean size, so a lack of growth, or etching, may be false even where they agree. This model missed our pass mark against published processes (70% of each outcome right, and temperatures within 50 K, better than guessing their median and 75% in order). So did an earlier version, whose cases guided its changes. It ran at its own doses, on flat faces, and is fitted to no case, but wasn't built blind to any. Growth counted, self-limited or not, at any temperature that the paper tried, unless one foreign solid stayed favoured. The figures are rev-vdW-DF2's. Its new cases are too few for a pass. Of 6 processes that grew the metal, it grew it in 3, but all of those are just old cases with one more dose. In 6 that grew an oxide or a nitride, it grew no metal, but nothing else either. For 7 precursors, its temperatures of decomposition were a mean 219 K from the published ones (42% of the absolute temperature; +162 K with its sign), or 120 K (23%; +40 K) if their carbon can become graphite, against 85 K for guessing their median. Many of the published ones are only upper bounds, and one is disputed. On the old cases, which are no test of the changes, it grew the metal in 19 of the 24 that did (RPBE in 4, and rev-vdW-DF2 in 2 if every adsorbate crowds every other), and wrongly in 3 of the 11 that didn't. It was off by 78 K (16%; +58 K) in 18 lowest reported temperatures of growth, against 47 K for guessing, and by 267 K (50%; +255 K) in 8 of decomposition, or 126 K (24%; +37 K) with graphite, against 86 K. Temperatures outside 50 to 650 °C count as those ends, and without graphite 9 of the 15 precursors didn't decompose below 650 °C. Most of the processes that grew the metal burn the ligands of Ru, Rh or Ir, and none confirms the model's growth from a chloride, or of a silicide or an aluminide. The model also missed our pass mark on published processes for Co, Cu, Ni, Pt, W and four nitrides, with no silicide or aluminide among them. They were listed beforehand, but the model was then changed after runs on closely related cycles, and a few weren't calculated. In rev-vdW-DF2 it grew the metal in 13 of 15 that did (7 if every adsorbate crowds every other, and 4 in RPBE), though two of those were only a Cu precursor's own decomposition. The count stayed at 13 until more of nitrogen's steps were added, which made it 14, but that came after these results had been seen, so the gain is no test. It grew the metal in just 2 of 12 more that had been set aside as poorer tests. It grew a conducting nitride in 2 of 10 that did, and only from 450 °C. Of 28 that gave an oxide, another nitride or nothing, it wrongly grew the conductor in 11 (4 with that crowding), and nothing in 14. With O₂ or O₃ as the only co-reactant, all 12 processes of Co, Cu, Ni and W really gave oxides, but it gave the metal in 7. It was off by a mean 122 K (23% of the absolute temperature; +89 K with its sign) in 11 lowest reported temperatures of growth, most of all on the nitrides, against 79 K for guessing their median. In 11 temperatures of decomposition, many only bounds and none on Cu or Ni, it was off by 264 K (51%; +264 K), or 135 K (26%; +84 K) with graphite, against 66 K. Those figures count as 650 °C the 2 that didn't grow below that, and the 7 that didn't decompose (1 with graphite)."], "members": [{"member": "Ru(0001)", "note": "The precursor's carbon has no sink in the model's main runs, so any that stays shuts the face, and limits the growth by assumption. A lack of deposition by the precursor alone, or a window's upper end, is therefore no sign that it's stable. In the other limit, if its carbon can also become graphite with no barrier, which may be too easy, the precursor alone first goes on depositing at 250 °C in rev-vdW-DF2. Only bare C atoms and chains become graphite, so any other fragments can jam the face, and delay that by over 100 K. At 350 to 400 °C in rev-vdW-DF2; 400 °C in r²SCAN+rVV10; 350 °C in optB88-vdW the cycles don't settle, but swing, and their mean is given. Such swings need the model's uniform layer, and may not be real.", "rev-vdW-DF2": 0.0, "r²SCAN+rVV10": 0.0, "optB88-vdW": 0.0, "RPBE": 0.0}, {"member": "Ru(10-11)", "note": "The precursor's own deposition leaves 0 K of rev-vdW-DF2's window if its carbon can also become graphite with no barrier. At 400 °C rev-vdW-DF2 favours solid C after Ru(cymene)(chd), by 0.48 eV an atom. The model keeps such atoms on top, for another dose to remove, so a real film may be less pure, or that solid. The precursor's carbon has no sink in the model's main runs, so any that stays shuts the face, and limits the growth by assumption. A lack of deposition by the precursor alone, or a window's upper end, is therefore no sign that it's stable. In the other limit, if its carbon can also become graphite with no barrier, which may be too easy, the precursor alone first goes on depositing at 300 °C in rev-vdW-DF2. Only bare C atoms and chains become graphite, so any other fragments can jam the face, and delay that by over 100 K.", "rev-vdW-DF2": 25.0, "r²SCAN+rVV10": 0.0, "optB88-vdW": 25.0, "RPBE": 0.0}, {"member": "Ru(10-15)", "note": "In the model all sites are alike, and each fragment and top has the best place that was found, so on this face every site can act as the step's edge, and the terraces have no paths of their own. As the precursor lands, a ligand already lets go of much of its hold on the metal, so its binding includes that, and its first barriers aren't those of the whole molecule. Whether a search finds such a form is partly chance, and can make similar precursors' binding differ by over 2 eV. The precursor's carbon has no sink in the model's main runs, so any that stays shuts the face, and limits the growth by assumption. A lack of deposition by the precursor alone, or a window's upper end, is therefore no sign that it's stable. In the other limit, if its carbon can also become graphite with no barrier, which may be too easy, the precursor alone first goes on depositing at 225 °C in rev-vdW-DF2. Only bare C atoms and chains become graphite, so any other fragments can jam the face, and delay that by over 100 K. Growth counts as self-limited at 575 to 650 °C in rev-vdW-DF2, though it's unlimited at a lower temperature. Only thresholds tell the two apart, so it may still rise in step with the dose. At 325 °C in r²SCAN+rVV10, where no growth is given, Ru starts to deposit within 200 more cycles, though perhaps not as the pure film. A functional was run so long at one temperature at most, so growth may start late at others too.", "rev-vdW-DF2": 0.0, "r²SCAN+rVV10": 0.0, "optB88-vdW": 0.0, "RPBE": 0.0}], "agreement": {"margin": 25.0, "all methods but RPBE": {"on_each_member's_sign": {"agree": 0, "disagree": 0, "too_close_to_tell": 3}, "on_each_pair's_order": {"agree": 0, "disagree": 0, "too_close_to_tell": 3}}, "all methods": {"on_each_member's_sign": {"agree": 0, "disagree": 0, "too_close_to_tell": 3}, "on_each_pair's_order": {"agree": 0, "disagree": 0, "too_close_to_tell": 3}}, "r²SCAN+rVV10 against rev-vdW-DF2": {"on_each_member's_sign": {"agree": 0, "disagree": 0, "too_close_to_tell": 3}, "on_each_pair's_order": {"agree": 0, "disagree": 0, "too_close_to_tell": 3}, "mean_difference": -8.33, "mean_absolute_difference_as_percent_of_the_mean_size": null, "mean_absolute_difference_in_changes_between_members_as_percent_of_their_mean_size": null}, "optB88-vdW against rev-vdW-DF2": {"on_each_member's_sign": {"agree": 0, "disagree": 0, "too_close_to_tell": 3}, "on_each_pair's_order": {"agree": 0, "disagree": 0, "too_close_to_tell": 3}, "mean_difference": 0.0, "mean_absolute_difference_as_percent_of_the_mean_size": null, "mean_absolute_difference_in_changes_between_members_as_percent_of_their_mean_size": null}, "RPBE against rev-vdW-DF2": {"on_each_member's_sign": {"agree": 0, "disagree": 0, "too_close_to_tell": 3}, "on_each_pair's_order": {"agree": 0, "disagree": 0, "too_close_to_tell": 3}, "mean_difference": -8.33, "mean_absolute_difference_as_percent_of_the_mean_size": null, "mean_absolute_difference_in_changes_between_members_as_percent_of_their_mean_size": null}}}]}